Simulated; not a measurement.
{"material": "Pmc2₁ ScAlN₂(100) [wurtzite (11-20)] on F-43m InSb(110)", "family": "junctions of semiconductors and insulators", "design": {"substrate": "InSb", "film": "ScAlN2", "fit": 1}, "method": "One abrupt interface between two stoichiometric slabs in vacuum, at 0 K, with the film strained to the substrate. Indices are on the axes of each space group's standard setting. Each crystal was relaxed beforehand in r²SCAN+rVV10 in VASP. The learned potential PET-MAD ranked its faces and endings, and with D3 chose the arrangement, and but for magnetic metals and some other magnets set the film's thinning and inner displacements and each slab's far face, which DFT holds as they are. r²SCAN+rVV10 in our DFT code (PAW, 480 eV, dipole correction) relaxed up to 6 Å on each side of the interface, and the same atoms of each slab alone, for up to three pairs of endings. The values are those of the pair with the highest work of separation less the cost of its two cuts, which is the potential's less what the bare slabs gain in DFT. Band edges are those of the unstrained bulk crystals in HSE06, plus any spin–orbit shift from r²SCAN in VASP, lined up by the atoms' potentials in each slab's middle, and followed to the interface along any field there.", "check_against_measurements": {"summary": "The valence offsets were compared with published measurements on 103 pairs, whatever face was measured, and the conduction offsets on 40, many of them derived from measured gaps. They were 0.91 and 0.93 eV off (root mean square). Half of the valence offsets were within 0.38 eV, but 19 missed by over 1 eV, and the worst by 3.9 eV. Sorted afterwards, those with a face that is said to be made neutral by a partly filled plane, or with a warning of a field, did no better than predicting no change, and those with a gap of over 6 eV were about 1.2 eV off. The work and the dipole are unchecked. About a fifth of the library was added after this comparison: most of its magnets, ordered alloys and semimetals, every crystal of over 24 atoms, and those with Pr, Nd or a noble gas.", "properties": {"valence offset": {"bar": "missed, with a mean error in a change of 0.92 eV, against a bar of 0.35 and 1.76 for predicting no change", "least_change_taken_as_resolved": "0.95 eV"}, "conduction offset": {"bar": "missed, with a mean error in a change of 0.70 eV, against a bar of 0.35 and 1.42 for predicting no change", "least_change_taken_as_resolved": "0.95 eV"}}}, "known_limit": "Our DFT code often warns that a k-mesh, which is shifted off Γ, lacks the crystal's symmetry. For 107 bulk crystals with that warning, the HSE06 gaps were within 0.1 eV of VASP's. Its effect on the slabs is untested.", "warnings": ["Under this face, ScAlN₂'s ordered cell has planes with unlike shares of Sc and Al, where a random alloy's are alike. So its bare levels and the values belong to this ordering and ending, and needn't be the alloy's.", "ScAlN₂ is a small ordered cell, which stands for a crystal whose mixed atoms are usually disordered. Its gap and band edges may differ from a random one's by a few tenths of an eV.", "Nothing tests how far the two crystals would react in time, or whether this interface could be grown. Other faces, endings or oxygen contents can give very different values."], "caution": "Some of these results are doubtful; see the notes after them.", "substrate": {"formula": "InSb", "space_group": "F-43m", "lattice_lengths_A": [6.528, 6.528, 6.528], "face": "(110)", "cells_in_the_ending": 1, "outer_planes_before_relaxing": "InSb, InSb at 2.3 Å", "on_the_relaxed_bare_face": "each element's outermost atom lies at a depth of 0.0 Å for Sb and 0.8 Å for In", "hse06_gap_eV": 0.09, "r2scan_rvv10_gap_without_spin_orbit_coupling_eV": 0.09, "spin_orbit_coupling_included": true, "bare_ionisation_energy_eV": 4.59, "bare_electron_affinity_eV": 4.5}, "film": {"formula": "ScAlN2", "space_group": "Pmc2_1", "lattice_lengths_A": [3.322, 5.916, 4.934], "face": "(100)", "cells_in_the_ending": 1, "outer_planes_before_relaxing": "Sc₂N₂, Al₂N₂ at 1.7 Å", "on_the_relaxed_bare_face": "each element's outermost atom lies at a depth of 0.0 Å for Sc, 0.2 Å for N and 1.6 Å for Al", "note": "The lattice lengths are the unstrained crystal's, and the bare levels the strained film's.", "hse06_gap_eV": 4.21, "r2scan_rvv10_gap_without_spin_orbit_coupling_eV": 3.37, "spin_orbit_coupling_included": false, "bare_ionisation_energy_eV": 3.94, "bare_electron_affinity_eV": -0.27}, "fit": "4 cells of ScAlN₂(100) on 4 of InSb(110), with [01-1] along [1-1-2], in 120.5 Å² and 272 atoms; the film is strained by +3.9% and −0.6% in the plane and −1.2% along its normal", "values": {"valence_offset_eV": -1.63, "conduction_offset_eV": 2.49, "work_of_separation_J_per_m2": 0.81, "shortest_distance_across_A": 2.11, "interface_dipole_eV": -2.28, "alignment": "straddling (type I), with the lower conduction edge in InSb and the higher valence edge in InSb"}, "standard_errors": {}, "definitions": {"valence_offset_eV": "The film's valence edge less the substrate's.", "conduction_offset_eV": "The film's conduction edge less the substrate's.", "work_of_separation_J_per_m2": "The energy to part the interface into two relaxed slabs, with the film still strained.", "shortest_distance_across_A": "The shortest distance between an atom of the substrate and one of the film.", "interface_dipole_eV": "How far joining raises the film's levels against the substrate's, from where a common vacuum level puts them."}, "search": ["the learned potential PET-MAD, with D3's dispersion, relaxed 32 placings of 2 pairs of endings, and has a work of separation of 0.84 J/m² for this one", "InSb ends, before relaxing and in one cell of its face, in InSb, InSb at 2.3 Å", "ScAlN₂ ends, before relaxing and in one cell of its face, in Sc₂N₂, Al₂N₂ at 1.7 Å", "ScAlN₂'s indices are on its ordered cell's axes, and its (100) is the (11-20) face of its parent wurtzite"], "other_endings": ["in the same DFT with ScAlN₂ ending in Al₂N₂, Sc₂N₂ at 1.7 Å, which ranks 0.23 J/m² behind: valence offset −2.44 eV, conduction offset +1.69 eV, dipole −0.19 eV and work of separation 0.57 J/m², with a bare ionisation energy of 6.83 eV for ScAlN₂ and N–Sb nearest across (its joined cell's furthest atom, of In, moved 0.97 Å; less sure, for states deep in a bare slab's gap)"], "bonding": "shortest distance across 2.11 Å (N–Sb, the film's atom first); contacts within 1.17 times their covalent radii and 0.7 Å of both atoms' shortest: N–Sb 1.7 per nm² at 2.11–2.14 Å, N–In 1.7 per nm² at 2.22–2.23 Å, Sc–Sb 3.3 per nm² at 2.89–3.29 Å, Sc–In 3.3 per nm² at 2.93–3.54 Å", "structure": {"cell_A": [[4.616, 6.528, 0.0], [-13.847, 6.528, 0.0], [0.0, 0.0, 56.0]], "symbols": "In Sb In Sb In Sb In Sb In Sb In Sb In Sb In Sb In Sb In Sb In Sb In Sb In Sb In Sb In Sb In Sb In Sb In Sb In Sb In Sb In Sb In Sb In Sb In Sb In Sb In Sb In Sb In Sb In Sb In Sb In Sb In Sb In Sb In Sb In Sb In Sb In Sb In Sb In Sb In Sb Al Al N N Sc Sc N N Al Al N N Sc Sc N N Al Al N N Sc Sc N N Al Al N N Sc Sc N N Al Al N N Sc Sc N N Al Al N N Sc Sc N N Al Al N N Sc Sc N N Al Al N N Sc Sc N N Al Al N N Sc Sc N N Al Al N N Sc Sc N N Al Al N N Sc Sc N N Al Al N N Sc Sc N N Al Al N N Sc Sc N N Al Al N N Sc Sc N N Al Al N N Sc Sc N N Al Al N N Sc Sc N N Al Al N N Sc Sc N N Al Al N N Sc Sc N N Al Al N N Sc Sc N N Al Al N N Sc Sc N N Al Al N N Sc Sc N N Al Al N N Sc Sc N N Al Al N N Sc Sc N N Al Al N N Sc Sc N N", "substrate_atoms": 80, "positions_from_the_learned_potential_A": [[-6.93, 10.26, 8.19], [-9.23, 11.63, 7.37], [-9.22, 6.47, 9.87], [-6.92, 8.11, 9.97], [-6.92, 9.79, 12.24], [-9.23, 11.42, 12.24], [-9.23, 6.53, 14.55], [-6.92, 8.16, 14.55], [-6.92, 9.79, 16.86], [-9.23, 11.42, 16.86], [-9.23, 6.53, 19.17], [-6.92, 8.16, 19.17], [-6.92, 9.79, 21.47], [-9.23, 11.42, 21.47], [-9.23, 6.53, 23.78], [-6.92, 8.16, 23.78], [-6.94, 9.73, 26.16], [-9.14, 11.55, 26.2], [-9.42, 6.29, 28.55], [-7.04, 8.14, 28.68], [-6.93, 3.73, 8.19], [-9.23, 5.1, 7.37], [-4.61, 6.47, 9.87], [-2.3, 8.11, 9.97], [-2.31, 9.79, 12.24], [-9.23, 4.9, 12.24], [-4.62, 6.53, 14.55], [-2.31, 8.16, 14.55], [-2.31, 9.79, 16.86], [-9.23, 4.9, 16.86], [-4.62, 6.53, 19.17], [-2.31, 8.16, 19.17], [-2.31, 9.79, 21.47], [-9.23, 4.9, 21.47], [-4.62, 6.53, 23.78], [-2.31, 8.16, 23.78], [-2.28, 9.76, 26.0], [-9.24, 4.85, 26.14], [-4.63, 6.12, 28.58], [-2.5, 7.98, 28.09], [2.3, 3.73, 8.19], [0.0, 5.1, 7.37], [-9.22, 13.0, 9.87], [-11.53, 8.11, 9.97], [-11.54, 9.79, 12.24], [0.0, 4.9, 12.24], [0.0, 0.0, 14.55], [-11.54, 8.16, 14.55], [-11.54, 9.79, 16.86], [0.0, 4.9, 16.86], [0.0, 0.0, 19.17], [-11.54, 8.16, 19.17], [-11.54, 9.79, 21.47], [0.0, 4.9, 21.47], [0.0, 0.0, 23.78], [-11.54, 8.16, 23.78], [-11.41, 9.92, 25.92], [0.04, 4.86, 26.15], [0.22, 0.46, 28.28], [-11.4, 8.55, 28.32], [-2.31, 3.73, 8.19], [-4.62, 5.1, 7.37], [0.01, 6.47, 9.87], [-2.3, 1.58, 9.97], [-2.31, 3.26, 12.24], [-4.62, 4.9, 12.24], [0.0, 6.53, 14.55], [-2.31, 1.63, 14.55], [-2.31, 3.26, 16.86], [-4.62, 4.9, 16.86], [0.0, 6.53, 19.17], [-2.31, 1.63, 19.17], [-2.31, 3.26, 21.47], [-4.62, 4.9, 21.47], [0.0, 6.53, 23.78], [-2.31, 1.63, 23.78], [-2.38, 3.32, 26.08], [-4.7, 4.91, 26.03], [-0.11, 6.24, 28.6], [-2.47, 1.75, 28.73], [2.42, 4.09, 48.31], [-12.25, 7.79, 48.31], [2.17, 5.83, 48.63], [1.08, 2.95, 48.6], [3.09, 6.72, 47.05], [-0.16, 3.19, 47.04], [-10.17, 10.4, 46.95], [-0.55, 5.33, 46.97], [2.64, 4.07, 45.32], [-12.44, 7.64, 45.32], [2.13, 5.89, 45.38], [1.08, 2.99, 45.37], [3.05, 6.72, 43.72], [-0.13, 3.2, 43.72], [-10.17, 10.43, 43.72], [-0.57, 5.35, 43.72], [2.65, 4.08, 42.08], [-12.44, 7.64, 42.08], [2.12, 5.88, 42.08], [1.09, 3.0, 42.08], [3.05, 6.72, 40.43], [-0.13, 3.2, 40.44], [-10.17, 10.43, 40.43], [-0.57, 5.35, 40.44], [2.65, 4.08, 38.79], [-12.44, 7.64, 38.79], [2.12, 5.88, 38.79], [1.09, 3.0, 38.79], [3.05, 6.72, 37.15], [-0.13, 3.2, 37.15], [-10.17, 10.43, 37.15], [-0.57, 5.35, 37.15], [2.65, 4.08, 35.51], [-12.44, 7.64, 35.51], [2.12, 5.88, 35.51], [1.09, 3.0, 35.51], [3.07, 6.76, 33.92], [-0.09, 3.19, 33.84], [-10.15, 10.38, 33.95], [-0.55, 5.35, 33.83], [2.68, 4.07, 32.38], [-12.38, 7.56, 32.18], [2.12, 5.85, 32.32], [1.15, 2.93, 32.14], [3.22, 6.29, 30.69], [0.05, 3.08, 30.45], [-9.96, 10.69, 30.91], [-0.45, 5.18, 30.54], [-4.5, 7.35, 48.31], [-5.33, 4.52, 48.31], [-4.75, 9.09, 48.63], [-5.85, 6.21, 48.6], [-3.83, 9.98, 47.05], [-7.08, 6.45, 47.04], [-3.25, 7.14, 46.95], [-7.47, 8.59, 46.97], [-4.28, 7.34, 45.32], [-5.51, 4.38, 45.32], [-4.8, 9.15, 45.38], [-5.85, 6.25, 45.37], [-3.87, 9.98, 43.72], [-7.05, 6.46, 43.72], [-3.25, 7.17, 43.72], [-7.5, 8.61, 43.72], [-4.27, 7.34, 42.08], [-5.52, 4.37, 42.08], [-4.8, 9.14, 42.08], [-5.83, 6.26, 42.08], [-3.87, 9.98, 40.43], [-7.05, 6.46, 40.44], [-3.25, 7.17, 40.43], [-7.5, 8.61, 40.44], [-4.27, 7.34, 38.79], [-5.52, 4.37, 38.79], [-4.8, 9.14, 38.79], [-5.83, 6.26, 38.79], [-3.87, 9.98, 37.15], [-7.05, 6.46, 37.15], [-3.25, 7.17, 37.15], [-7.5, 8.61, 37.15], [-4.27, 7.34, 35.51], [-5.52, 4.37, 35.51], [-4.8, 9.14, 35.51], [-5.83, 6.26, 35.51], [-3.84, 9.99, 33.86], [-7.03, 6.51, 33.87], [-3.23, 7.14, 33.98], [-7.48, 8.62, 33.84], [-4.23, 7.31, 32.38], [-5.45, 4.33, 32.42], [-4.81, 9.1, 32.2], [-5.8, 6.21, 32.22], [-3.88, 9.72, 30.49], [-6.89, 5.74, 30.56], [-2.86, 7.21, 31.12], [-7.56, 9.0, 30.56], [-3.35, 2.46, 48.31], [0.44, 6.16, 48.31], [-3.6, 4.19, 48.63], [-0.08, 7.84, 48.6], [-2.68, 5.08, 47.05], [-1.31, 8.08, 47.04], [-2.1, 2.24, 46.95], [-6.32, 3.69, 46.97], [-3.13, 2.44, 45.32], [0.26, 6.01, 45.32], [-3.64, 4.26, 45.38], [-0.08, 7.89, 45.37], [-2.72, 5.09, 43.72], [-1.28, 8.09, 43.72], [-2.09, 2.27, 43.72], [-6.34, 3.71, 43.72], [-3.12, 2.44, 42.08], [0.25, 6.01, 42.08], [-3.65, 4.25, 42.08], [-0.06, 7.89, 42.08], [-2.72, 5.09, 40.43], [-1.28, 8.09, 40.44], [-2.09, 2.27, 40.43], [-6.34, 3.71, 40.44], [-3.12, 2.44, 38.79], [0.25, 6.01, 38.79], [-3.65, 4.25, 38.79], [-0.06, 7.89, 38.79], [-2.72, 5.09, 37.15], [-1.28, 8.09, 37.15], [-2.09, 2.27, 37.15], [-6.34, 3.71, 37.15], [-3.12, 2.44, 35.51], [0.25, 6.01, 35.51], [-3.65, 4.25, 35.51], [-0.06, 7.89, 35.51], [-2.69, 5.07, 33.89], [-1.26, 8.02, 33.85], [-2.05, 2.3, 33.89], [-6.3, 3.63, 33.95], [-3.02, 2.44, 32.23], [0.27, 6.01, 32.21], [-3.58, 4.24, 32.17], [0.05, 7.9, 32.17], [-2.62, 5.28, 30.66], [-1.26, 8.34, 30.66], [-1.85, 2.17, 30.72], [-6.58, 3.74, 30.99], [-10.27, 5.72, 48.31], [-6.48, 9.42, 48.31], [-10.52, 7.46, 48.63], [-7.0, 11.11, 48.6], [-9.6, 8.35, 47.05], [-8.24, 11.35, 47.04], [-9.02, 5.5, 46.95], [-13.24, 6.96, 46.97], [-10.05, 5.7, 45.32], [-6.67, 9.27, 45.32], [-10.56, 7.52, 45.38], [-7.0, 11.15, 45.37], [-9.64, 8.35, 43.72], [-8.2, 11.36, 43.72], [-9.02, 5.54, 43.72], [-13.27, 6.98, 43.72], [-10.04, 5.71, 42.08], [-6.67, 9.27, 42.08], [-10.57, 7.51, 42.08], [-6.99, 11.16, 42.08], [-9.64, 8.35, 40.43], [-8.2, 11.36, 40.44], [-9.02, 5.54, 40.43], [-13.27, 6.98, 40.44], [-10.04, 5.71, 38.79], [-6.67, 9.27, 38.79], [-10.57, 7.51, 38.79], [-6.99, 11.16, 38.79], [-9.64, 8.35, 37.15], [-8.2, 11.36, 37.15], [-9.02, 5.54, 37.15], [-13.27, 6.98, 37.15], [-10.04, 5.71, 35.51], [-6.67, 9.27, 35.51], [-10.57, 7.51, 35.51], [-6.99, 11.16, 35.51], [-9.62, 8.32, 33.87], [-8.2, 11.36, 33.86], [-8.98, 5.56, 33.84], [-13.23, 6.97, 33.84], [-9.96, 5.72, 32.17], [-6.64, 9.31, 32.25], [-10.48, 7.54, 32.1], [-6.92, 11.2, 32.25], [-9.65, 8.7, 30.6], [-8.01, 11.25, 30.55], [-9.0, 5.31, 30.5], [-13.25, 6.78, 30.61]], "relaxed_positions_A": [[-6.93, 10.26, 8.19], [-9.23, 11.63, 7.37], [-9.22, 6.47, 9.87], [-6.92, 8.11, 9.97], [-6.92, 9.79, 12.24], [-9.23, 11.42, 12.24], [-9.23, 6.53, 14.55], [-6.92, 8.16, 14.55], [-6.92, 9.79, 16.86], [-9.23, 11.42, 16.86], [-9.23, 6.53, 19.17], [-6.92, 8.16, 19.17], [-6.92, 9.79, 21.47], [-9.23, 11.42, 21.47], [-9.23, 6.53, 23.78], [-6.92, 8.16, 23.78], [-6.88, 9.76, 26.15], [-9.1, 11.46, 26.08], [-9.4, 6.38, 28.55], [-7.03, 8.27, 28.71], [-6.93, 3.73, 8.19], [-9.23, 5.1, 7.37], [-4.61, 6.47, 9.87], [-2.3, 8.11, 9.97], [-2.31, 9.79, 12.24], [-9.23, 4.9, 12.24], [-4.62, 6.53, 14.55], [-2.31, 8.16, 14.55], [-2.31, 9.79, 16.86], [-9.23, 4.9, 16.86], [-4.62, 6.53, 19.17], [-2.31, 8.16, 19.17], [-2.31, 9.79, 21.47], [-9.23, 4.9, 21.47], [-4.62, 6.53, 23.78], [-2.31, 8.16, 23.78], [-2.25, 9.76, 26.01], [-9.18, 4.88, 26.15], [-4.68, 6.09, 28.5], [-2.6, 8.01, 28.1], [2.3, 3.73, 8.19], [0.0, 5.1, 7.37], [-9.22, 13.0, 9.87], [-11.53, 8.11, 9.97], [-11.54, 9.79, 12.24], [0.0, 4.9, 12.24], [0.0, 0.0, 14.55], [-11.54, 8.16, 14.55], [-11.54, 9.79, 16.86], [0.0, 4.9, 16.86], [0.0, 0.0, 19.17], [-11.54, 8.16, 19.17], [-11.54, 9.79, 21.47], [0.0, 4.9, 21.47], [0.0, 0.0, 23.78], [-11.54, 8.16, 23.78], [-11.36, 9.81, 26.04], [0.08, 4.84, 26.17], [-0.35, 0.54, 27.93], [-11.6, 8.27, 28.34], [-2.31, 3.73, 8.19], [-4.62, 5.1, 7.37], [0.01, 6.47, 9.87], [-2.3, 1.58, 9.97], [-2.31, 3.26, 12.24], [-4.62, 4.9, 12.24], [0.0, 6.53, 14.55], [-2.31, 1.63, 14.55], [-2.31, 3.26, 16.86], [-4.62, 4.9, 16.86], [0.0, 6.53, 19.17], [-2.31, 1.63, 19.17], [-2.31, 3.26, 21.47], [-4.62, 4.9, 21.47], [0.0, 6.53, 23.78], [-2.31, 1.63, 23.78], [-2.3, 3.19, 26.25], [-4.62, 4.86, 25.98], [-0.12, 6.31, 28.62], [-3.23, 2.45, 29.01], [2.43, 4.23, 48.29], [-12.24, 7.93, 48.3], [2.18, 5.97, 48.61], [1.08, 3.09, 48.58], [3.1, 6.86, 47.04], [-0.15, 3.33, 47.02], [-10.17, 10.54, 46.93], [-0.54, 5.47, 46.95], [2.65, 4.22, 45.3], [-12.43, 7.78, 45.3], [2.14, 6.03, 45.36], [1.09, 3.13, 45.35], [3.06, 6.86, 43.7], [-0.12, 3.34, 43.7], [-10.16, 10.58, 43.7], [-0.57, 5.49, 43.7], [2.66, 4.22, 42.06], [-12.44, 7.78, 42.06], [2.13, 6.02, 42.06], [1.1, 3.14, 42.06], [3.06, 6.86, 40.42], [-0.12, 3.34, 40.42], [-10.16, 10.58, 40.42], [-0.57, 5.49, 40.42], [2.66, 4.22, 38.78], [-12.44, 7.78, 38.78], [2.13, 6.02, 38.78], [1.1, 3.14, 38.78], [3.06, 6.86, 37.14], [-0.12, 3.34, 37.14], [-10.16, 10.58, 37.14], [-0.57, 5.49, 37.14], [2.66, 4.22, 35.49], [-12.44, 7.78, 35.5], [2.13, 6.02, 35.5], [1.1, 3.14, 35.5], [3.09, 6.87, 33.87], [-0.09, 3.33, 33.82], [-10.16, 10.55, 33.91], [-0.56, 5.47, 33.83], [2.66, 4.25, 32.32], [-12.37, 7.72, 32.26], [2.09, 6.03, 32.28], [1.15, 3.09, 32.15], [3.15, 6.6, 30.61], [0.04, 3.01, 30.44], [-10.0, 10.86, 30.84], [-0.47, 5.22, 30.54], [-4.49, 7.5, 48.29], [-5.32, 4.67, 48.3], [-4.75, 9.23, 48.61], [-5.84, 6.35, 48.58], [-3.83, 10.12, 47.04], [-7.08, 6.6, 47.02], [-3.24, 7.28, 46.93], [-7.46, 8.73, 46.95], [-4.27, 7.48, 45.3], [-5.51, 4.52, 45.3], [-4.79, 9.3, 45.36], [-5.84, 6.4, 45.35], [-3.87, 10.13, 43.7], [-7.04, 6.61, 43.7], [-3.24, 7.31, 43.7], [-7.49, 8.75, 43.7], [-4.26, 7.48, 42.06], [-5.51, 4.52, 42.06], [-4.8, 9.29, 42.06], [-5.83, 6.4, 42.06], [-3.87, 10.13, 40.42], [-7.04, 6.61, 40.42], [-3.24, 7.31, 40.42], [-7.49, 8.75, 40.42], [-4.26, 7.48, 38.78], [-5.51, 4.52, 38.78], [-4.8, 9.29, 38.78], [-5.83, 6.4, 38.78], [-3.87, 10.13, 37.14], [-7.04, 6.61, 37.14], [-3.24, 7.31, 37.14], [-7.49, 8.75, 37.14], [-4.26, 7.48, 35.49], [-5.51, 4.52, 35.5], [-4.8, 9.29, 35.5], [-5.83, 6.4, 35.5], [-3.84, 10.1, 33.8], [-7.04, 6.63, 33.84], [-3.25, 7.27, 33.96], [-7.49, 8.76, 33.82], [-4.25, 7.42, 32.34], [-5.47, 4.43, 32.41], [-4.84, 9.2, 32.17], [-5.81, 6.31, 32.21], [-3.92, 9.82, 30.46], [-6.88, 5.82, 30.54], [-2.87, 7.25, 31.12], [-7.6, 9.22, 30.51], [-3.34, 2.6, 48.29], [0.45, 6.3, 48.3], [-3.59, 4.34, 48.61], [-0.07, 7.98, 48.58], [-2.67, 5.23, 47.04], [-1.31, 8.23, 47.02], [-2.09, 2.38, 46.93], [-6.31, 3.84, 46.95], [-3.12, 2.58, 45.3], [0.26, 6.15, 45.3], [-3.63, 4.4, 45.36], [-0.07, 8.03, 45.35], [-2.71, 5.23, 43.7], [-1.27, 8.24, 43.7], [-2.09, 2.42, 43.7], [-6.34, 3.86, 43.7], [-3.11, 2.59, 42.06], [0.26, 6.15, 42.06], [-3.64, 4.39, 42.06], [-0.06, 8.04, 42.06], [-2.71, 5.23, 40.42], [-1.27, 8.24, 40.42], [-2.09, 2.42, 40.42], [-6.34, 3.86, 40.42], [-3.11, 2.59, 38.78], [0.26, 6.15, 38.78], [-3.64, 4.39, 38.78], [-0.06, 8.04, 38.78], [-2.71, 5.23, 37.14], [-1.27, 8.24, 37.14], [-2.09, 2.42, 37.14], [-6.34, 3.86, 37.14], [-3.11, 2.59, 35.49], [0.26, 6.15, 35.5], [-3.64, 4.39, 35.5], [-0.06, 8.04, 35.5], [-2.69, 5.21, 33.86], [-1.27, 8.14, 33.83], [-2.04, 2.41, 33.89], [-6.31, 3.76, 33.96], [-3.05, 2.54, 32.26], [0.25, 6.11, 32.17], [-3.6, 4.34, 32.19], [0.01, 8.01, 32.18], [-2.63, 5.32, 30.63], [-1.28, 8.42, 30.64], [-1.93, 2.27, 30.7], [-6.62, 3.82, 31.01], [-10.26, 5.87, 48.29], [-6.47, 9.56, 48.3], [-10.51, 7.6, 48.61], [-6.99, 11.25, 48.58], [-9.6, 8.49, 47.04], [-8.23, 11.49, 47.02], [-9.01, 5.65, 46.93], [-13.23, 7.1, 46.95], [-10.04, 5.85, 45.3], [-6.66, 9.42, 45.3], [-10.56, 7.66, 45.36], [-6.99, 11.29, 45.35], [-9.63, 8.5, 43.7], [-8.2, 11.5, 43.7], [-9.01, 5.68, 43.7], [-13.26, 7.12, 43.7], [-10.03, 5.85, 42.06], [-6.67, 9.41, 42.06], [-10.57, 7.65, 42.06], [-6.98, 11.3, 42.06], [-9.63, 8.5, 40.42], [-8.2, 11.5, 40.42], [-9.01, 5.68, 40.42], [-13.26, 7.12, 40.42], [-10.03, 5.85, 38.78], [-6.67, 9.41, 38.78], [-10.57, 7.65, 38.78], [-6.98, 11.3, 38.78], [-9.63, 8.5, 37.14], [-8.2, 11.5, 37.14], [-9.01, 5.68, 37.14], [-13.26, 7.12, 37.14], [-10.03, 5.85, 35.49], [-6.67, 9.41, 35.5], [-10.57, 7.65, 35.5], [-6.98, 11.3, 35.5], [-9.63, 8.48, 33.83], [-8.19, 11.5, 33.84], [-8.98, 5.68, 33.82], [-13.21, 7.1, 33.89], [-9.96, 5.87, 32.14], [-6.67, 9.48, 32.2], [-10.46, 7.7, 32.08], [-6.93, 11.37, 32.22], [-9.69, 8.89, 30.51], [-8.09, 11.54, 30.54], [-8.99, 5.4, 30.5], [-13.36, 7.02, 30.82]], "largest_force_eV_per_A": 0.071}, "notes_on_the_results": {"warnings": ["r²SCAN inverts InSb's bands, at least with spin–orbit coupling, so its shifts are those of its p and s levels at Γ, which were told apart once beforehand. Its edges are less sure for that.", "Alone, the slab of ScAlN₂ has states deep in its gap, as a face that isn't fully reconstructed does. Its bare levels, the dipole and the work may therefore be far from a real surface's, and so may the line-up where the crystals hardly bond.", "The joined cell has rearranged, moving an atom of Sb in InSb by 1.4 Å, and another search could end elsewhere."]}, "run_times": ["structure search with the learned potential PET-MAD and D3 (272 atoms): 702 s on 16 vCPUs (AMD EPYC).", "r²SCAN+rVV10 potentials and edges of a bulk crystal in our DFT code, 2 runs (2 to 8 atoms): 4 to 5 s each on 16 vCPUs (AMD EPYC).", "HSE06 band edges of a bulk crystal in our DFT code, 2 runs (2 to 8 atoms): 5 to 6 s each on 16 vCPUs (AMD EPYC).", "r²SCAN+rVV10 relaxation of a slab in our DFT code, 5 runs (80 to 272 atoms): 133 to 2,737 s each on 16 vCPUs (AMD EPYC).", "r²SCAN+rVV10 single point of a slab in our DFT code, 2 runs (272 atoms): 255 to 387 s each on 60 vCPUs (AMD EPYC, Intel Xeon).", "r²SCAN+rVV10 single point of a slab in our DFT code, 3 runs (80 to 192 atoms): 73 to 165 s each on 16 vCPUs (AMD EPYC)."]}